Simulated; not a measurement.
{"material": "I4₁/amd WB(112) on P4mm PbTiO₃(100)", "family": "metals on semiconductors and insulators", "design": {"substrate": "PbTiO3", "film": "WB", "fit": 1}, "method": "One abrupt interface between two stoichiometric slabs in vacuum, at 0 K, with the film strained to the substrate. Indices are on the axes of each space group's standard setting. Each crystal was relaxed beforehand in r²SCAN+rVV10 in VASP. The learned potential PET-MAD ranked its faces and endings, and with D3 chose the arrangement, and but for magnetic metals and some other magnets set the film's thinning and inner displacements and each slab's far face, which DFT holds as they are. r²SCAN+rVV10 in our DFT code (PAW, 480 eV, dipole correction) relaxed up to 6 Å on each side of the interface, and the same atoms of each slab alone, for up to three pairs of endings. The values are those of the pair with the highest work of separation less the cost of its two cuts, which is the potential's less what the bare slabs gain in DFT. Band edges are those of the unstrained bulk crystals in HSE06, plus any spin–orbit shift from r²SCAN in VASP, lined up by the atoms' potentials in each slab's middle, and followed to the interface along any field there.", "check_against_measurements": {"summary": "The barriers were compared with published measurements on 249 pairs, whatever face was measured and with a pair's two barriers related by its measured gap, and were 0.45 eV off for electrons and 0.53 for holes (root mean square), with the largest misses on wide gaps. Their differences between two substrates under one metal beat predicting none, though for electrons only narrowly without the gaps of over 5 eV, but those between two metals on one substrate didn't: they were 0.44 eV off against 0.38, though 70% of those measured at 0.2 eV or more had the right sign. The works were compared with those of 62 pairs, mostly from liquid drops on ceramics or glass and then raised by 28% (the median by which the solid metals' calculated surface energies exceed their liquids' measured surface tensions), and were 0.76 J/m² too high on average, most of all on nitrides, SiC and diamond, and their differences were worse than predicting none (1.04 against 0.54 J/m²). The dipole is unchecked. Where two metals' barriers were calculated to differ by 0.65 eV or more, the measured difference was typically a third of that, so a ranking of metals is the calculation's, and may not hold in real contacts. The 25 electron barriers that were calculated at 0.6 eV or less, with 1.5 eV or more for holes, were 0.5 eV too low on average. About a fifth of the library was added after this comparison: most of its magnets, ordered alloys and semimetals, every crystal of over 24 atoms, and those with Pr, Nd or a noble gas. Eleven electron barriers with those metals, seven of them Cr's, were then 0.77 eV off, or 0.43 without Cr on BN, which was 2.2 eV too low. Three more were stopped unfinished.", "properties": {"electron barrier": {"bar": "missed, with an error in a change of substrate of 0.63 eV, against a bar of 0.40 and 1.31 for predicting no change", "least_change_taken_as_resolved": "0.65 eV"}, "hole barrier": {"bar": "missed, with an error in a change of substrate of 0.80 eV, against a bar of 0.40 and 1.71 for predicting no change", "least_change_taken_as_resolved": "0.8 eV"}}, "failed": {"a barrier's change between two metals on one substrate": "an error of 0.44 eV, against a bar of 0.40 and 0.38 for predicting no change", "work of separation": "an error in a change of 1.04 J/m², against a bar of 0.45 and 0.54 for predicting no change"}}, "known_limit": "Against measurements of liquid metals on crystals with a gap, this method's works of separation did worse than predicting no change. They are those of ideal, clean faces, and can be many times the measured ones, above all on diamond, SiC and nitrides.", "warnings": ["Nothing tests how far the two crystals would react in time, or whether this interface could be grown. Other faces, endings or oxygen contents can give very different values."], "caution": "Some of these results are doubtful; see the notes after them.", "substrate": {"formula": "PbTiO3", "space_group": "P4mm", "lattice_lengths_A": [3.895, 3.895, 4.133], "face": "(100)", "cells_in_the_ending": 1, "outer_planes_before_relaxing": "TiO₂, PbO at 1.9 Å", "on_the_relaxed_bare_face": "each element's outermost atom lies at a depth of 0.0 Å for O, 0.2 Å for Ti and 1.8 Å for Pb", "hse06_gap_eV": 2.86, "r2scan_rvv10_gap_without_spin_orbit_coupling_eV": 2.0, "spin_orbit_coupling_included": true, "bare_ionisation_energy_eV": 6.13, "bare_electron_affinity_eV": 3.28}, "film": {"formula": "WB", "space_group": "I4_1/amd", "lattice_lengths_A": [3.123, 3.123, 16.836], "face": "(112)", "cells_in_the_ending": 1, "outer_planes_before_relaxing": "W₂B₂, W₂B₂ at 0.7 Å, W₂B₂ at 2.2 Å, W₂B₂ at 2.9 Å", "on_the_relaxed_bare_face": "each element's outermost atom lies at a depth of 0.0 Å for B and 0.3 Å for W", "note": "The lattice lengths are the unstrained crystal's, and the bare levels the strained film's.", "bare_work_function_eV": 4.84}, "fit": "2 cells of WB(112) on 5 of PbTiO₃(100), with [11-1] along [02-1], in 80.5 Å² and 221 atoms; the film is strained by +5.0% and −0.3% in the plane and −1.0% along its normal", "values": {"electron_barrier_eV": 0.59, "hole_barrier_eV": 2.27, "work_of_separation_J_per_m2": 1.56, "shortest_distance_across_A": 1.43, "interface_dipole_eV": 0.98}, "standard_errors": {}, "definitions": {"electron_barrier_eV": "The substrate's conduction edge less the Fermi level.", "hole_barrier_eV": "The Fermi level less the substrate's valence edge.", "work_of_separation_J_per_m2": "The energy to part the interface into two relaxed slabs, with the film still strained.", "shortest_distance_across_A": "The shortest distance between an atom of the substrate and one of the film.", "interface_dipole_eV": "How far joining raises the film's levels against the substrate's, from where a common vacuum level puts them."}, "search": ["the learned potential PET-MAD, with D3's dispersion, relaxed 32 placings of 2 pairs of endings, and has a work of separation of 1.76 J/m² for this one", "PbTiO₃ ends, before relaxing and in one cell of its face, in TiO₂, PbO at 1.9 Å", "WB ends, before relaxing and in one cell of its face, in W₂B₂, W₂B₂ at 0.7 Å, W₂B₂ at 2.2 Å, W₂B₂ at 2.9 Å"], "other_endings": ["in the same DFT with PbTiO₃ ending in PbO, TiO₂ at 1.9 Å, which ranks 0.61 J/m² behind: electron barrier 0.79 eV, hole barrier 2.07 eV, dipole +1.78 eV and work of separation 0.95 J/m², with a bare ionisation energy of 5.13 eV for PbTiO₃ and W–O nearest across (its joined cell's furthest atom, of O, moved 1.08 Å; less sure, for the start of a reaction or of mixing)"], "bonding": "shortest distance across 1.43 Å (B–O, the film's atom first); contacts within 1.17 times their covalent radii and 0.7 Å of both atoms' shortest: B–O 1.2 per nm² at 1.43 Å, W–O 8.7 per nm² at 1.98–2.24 Å, B–Ti 5.0 per nm² at 2.13–2.42 Å, W–Ti 1.2 per nm² at 2.76 Å", "structure": {"cell_A": [[-7.791, 4.133, 0.0], [-3.895, -8.266, 0.0], [0.0, 0.0, 44.8]], "symbols": "Pb O Ti O O Pb O Ti O O Pb O Ti O O Pb O Ti O O Pb O Ti O O Pb O Ti O O Pb O Ti O O Pb O Ti O O Pb O Ti O O Pb O Ti O O Pb O Ti O O Pb O Ti O O Pb O Ti O O Pb O Ti O O Pb O Ti O O Pb O Ti O O Pb O Ti O O Pb O Ti O O Pb O Ti O O Pb O Ti O O Pb O Ti O O Pb O Ti O O Pb O Ti O O Pb O Ti O O Pb O Ti O O B B W W W W B B B B W W W W B B B B W W W W B B B B W W W W B B B B W W W W B B B B W W W W B B B B W W W W B B B B W W W W B B B B W W W W B B B B W W W W B B B B W W W W B B B B W W W W B B", "substrate_atoms": 125, "positions_from_the_learned_potential_A": [[-7.78, -4.31, 7.08], [-5.85, -1.55, 7.07], [-5.84, -1.92, 8.91], [-5.85, -3.69, 8.93], [-7.79, -1.55, 8.95], [-7.78, -4.15, 10.94], [-5.85, -1.57, 10.92], [-5.84, -1.9, 12.85], [-5.84, -3.69, 12.85], [-7.79, -1.59, 12.85], [-7.79, -4.12, 14.8], [-5.84, -1.59, 14.8], [-5.84, -1.9, 16.75], [-5.84, -3.69, 16.75], [-7.79, -1.59, 16.75], [-7.79, -4.12, 18.7], [-5.84, -1.59, 18.7], [-5.8, -1.89, 20.62], [-5.82, -3.68, 20.64], [-7.81, -1.65, 20.68], [-7.89, -3.95, 22.39], [-5.66, -1.58, 22.54], [-6.07, -1.67, 24.42], [-5.57, -3.5, 24.66], [-7.82, -1.88, 24.13], [-7.78, -0.17, 7.08], [-5.85, 2.58, 7.07], [-5.84, 2.21, 8.91], [-5.85, 0.44, 8.93], [-7.79, 2.58, 8.95], [-7.78, -0.01, 10.94], [-5.85, 2.56, 10.92], [-5.84, 2.23, 12.85], [-5.84, 0.44, 12.85], [-7.79, 2.54, 12.85], [-7.79, 0.02, 14.8], [-5.84, 2.54, 14.8], [-5.84, 2.23, 16.75], [-5.84, 0.44, 16.75], [-7.79, 2.54, 16.75], [-7.79, 0.02, 18.7], [-5.84, 2.54, 18.7], [-5.83, 2.22, 20.65], [-5.85, 0.44, 20.63], [-7.77, 2.53, 20.74], [-7.85, 0.04, 22.46], [-5.56, 2.49, 22.64], [-5.9, 2.29, 24.59], [-5.8, 0.27, 24.67], [-7.73, 2.26, 23.95], [-3.89, -4.31, 7.08], [-1.95, -1.55, 7.07], [-1.94, -1.92, 8.91], [-1.95, -3.69, 8.93], [-3.9, -1.55, 8.95], [-3.89, -4.15, 10.94], [-1.95, -1.57, 10.92], [-1.95, -1.9, 12.85], [-1.95, -3.69, 12.85], [-3.9, -1.59, 12.85], [-3.9, -4.12, 14.8], [-1.95, -1.59, 14.8], [-1.95, -1.9, 16.75], [-1.95, -3.69, 16.75], [-3.9, -1.59, 16.75], [-3.9, -4.12, 18.7], [-1.95, -1.59, 18.7], [-1.98, -1.91, 20.65], [-1.93, -3.7, 20.68], [-3.87, -1.63, 20.55], [-3.96, -4.08, 22.6], [-2.06, -1.59, 22.59], [-1.71, -2.14, 24.55], [-9.35, 0.17, 24.67], [-3.66, -1.64, 24.64], [-3.89, -0.17, 7.08], [-5.85, -5.68, 7.07], [-5.84, -6.05, 8.91], [-1.95, 0.44, 8.93], [-7.79, -5.69, 8.95], [-3.89, -0.01, 10.94], [-5.85, -5.71, 10.92], [-5.84, -6.04, 12.85], [-1.95, 0.44, 12.85], [-7.79, -5.72, 12.85], [-3.9, 0.02, 14.8], [-5.84, -5.72, 14.8], [-5.84, -6.04, 16.75], [-1.95, 0.44, 16.75], [-7.79, -5.72, 16.75], [-3.9, 0.02, 18.7], [-5.84, -5.72, 18.7], [-5.86, -6.0, 20.64], [-1.95, 0.48, 20.67], [-7.78, -5.7, 20.58], [-3.83, 0.07, 22.68], [-5.85, -5.59, 22.66], [-6.18, -5.43, 24.63], [-2.93, 1.04, 24.71], [-7.95, -4.84, 24.86], [-7.78, 3.96, 7.08], [-9.74, -1.55, 7.07], [-9.73, -1.92, 8.91], [-9.74, -3.69, 8.93], [-3.9, -5.69, 8.95], [-7.78, 4.12, 10.94], [-9.74, -1.57, 10.92], [-9.74, -1.9, 12.85], [-9.74, -3.69, 12.85], [-3.9, -5.72, 12.85], [-3.9, -8.25, 14.8], [-9.74, -1.59, 14.8], [-9.74, -1.9, 16.75], [-9.74, -3.69, 16.75], [-3.9, -5.72, 16.75], [-3.9, -8.25, 18.7], [-9.74, -1.59, 18.7], [-9.79, -1.9, 20.63], [-9.79, -3.7, 20.66], [-3.92, -5.69, 20.62], [-0.07, 0.02, 22.54], [-9.92, -1.68, 22.57], [-9.84, -1.97, 24.54], [-10.36, -3.87, 24.64], [-3.77, -5.52, 24.86], [-5.89, -5.47, 37.73], [-9.29, -2.31, 37.73], [-9.75, -4.67, 37.43], [-2.47, 0.48, 37.42], [-3.83, -6.57, 37.12], [-7.22, -3.43, 37.12], [-7.6, -5.77, 37.46], [-0.35, -0.71, 37.42], [-3.55, 1.05, 35.62], [-10.87, -4.1, 35.65], [-7.31, 1.79, 35.43], [-5.87, -5.48, 35.43], [-1.42, -0.09, 35.09], [-8.71, -5.24, 35.1], [-7.13, -3.49, 34.9], [-3.72, -6.59, 34.9], [-6.97, -4.88, 33.54], [-10.38, -1.78, 33.55], [-10.73, -4.15, 33.38], [-3.44, 1.0, 33.37], [-4.81, -6.02, 32.93], [-8.22, -2.93, 32.94], [-8.59, -5.29, 32.77], [-1.29, -0.12, 32.76], [-4.54, 1.58, 31.44], [-4.05, -7.72, 31.45], [-8.32, 2.31, 31.27], [-6.86, -4.92, 31.27], [-2.4, 0.45, 30.85], [-9.69, -4.73, 30.83], [-8.11, -2.97, 30.67], [-4.67, -6.08, 30.68], [-7.96, -4.37, 29.31], [-3.55, -5.38, 29.33], [-3.93, -7.74, 29.18], [-4.43, 1.52, 29.13], [-5.82, -5.52, 28.82], [-9.2, -2.38, 28.75], [-9.56, -4.77, 28.53], [-2.28, 0.38, 28.59], [-5.57, 2.15, 27.09], [-4.96, -7.22, 27.15], [-1.5, -1.28, 27.14], [-7.85, -4.43, 27.0], [-3.25, 0.89, 26.65], [-10.64, -4.15, 26.67], [-9.08, -2.34, 26.6], [-5.74, -5.59, 26.71], [-3.94, -1.34, 37.73], [-7.34, 1.82, 37.73], [-7.8, -0.53, 37.43], [-4.42, -3.65, 37.42], [-1.88, -2.44, 37.12], [-5.27, 0.7, 37.12], [-5.66, -1.63, 37.46], [-2.29, -4.84, 37.42], [-5.5, -3.08, 35.62], [-8.92, 0.03, 35.65], [-9.25, -2.34, 35.43], [-3.92, -1.35, 35.43], [-3.36, -4.22, 35.09], [-6.76, -1.11, 35.1], [-5.18, 0.64, 34.9], [-1.78, -2.46, 34.9], [-5.02, -0.75, 33.54], [-8.43, 2.36, 33.55], [-8.79, -0.02, 33.38], [-5.38, -3.13, 33.37], [-2.86, -1.89, 32.93], [-6.27, 1.21, 32.94], [-6.65, -1.16, 32.77], [-3.24, -4.25, 32.76], [-6.49, -2.55, 31.44], [-2.1, -3.59, 31.45], [-10.24, -1.82, 31.28], [-4.91, -0.8, 31.23], [-4.33, -3.7, 30.82], [-7.73, -0.58, 30.81], [-6.15, 1.15, 30.65], [-2.78, -1.92, 30.63], [-5.98, -0.24, 29.27], [-1.63, -1.25, 29.35], [-1.99, -3.62, 29.11], [-6.39, -2.61, 29.13], [-3.9, -1.37, 28.68], [-7.24, 1.73, 28.74], [-7.55, -0.66, 28.49], [-4.2, -3.74, 28.53], [-7.43, -1.98, 27.05], [-3.12, -3.02, 27.07], [-3.48, -5.43, 27.01], [-5.87, -0.13, 26.87], [-5.36, -3.23, 26.69], [-8.76, -0.02, 26.68], [-7.27, 1.84, 26.52], [-3.72, -1.52, 26.07]], "relaxed_positions_A": [[-7.78, -4.31, 7.08], [-5.85, -1.55, 7.07], [-5.84, -1.92, 8.91], [-5.85, -3.69, 8.93], [-7.79, -1.55, 8.95], [-7.78, -4.15, 10.94], [-5.85, -1.57, 10.92], [-5.84, -1.9, 12.85], [-5.84, -3.69, 12.85], [-7.79, -1.59, 12.85], [-7.79, -4.12, 14.8], [-5.84, -1.59, 14.8], [-5.84, -1.9, 16.75], [-5.84, -3.69, 16.75], [-7.79, -1.59, 16.75], [-7.79, -4.12, 18.7], [-5.84, -1.59, 18.7], [-5.82, -1.89, 20.61], [-5.82, -3.68, 20.65], [-7.8, -1.64, 20.68], [-7.9, -3.95, 22.42], [-5.66, -1.6, 22.54], [-6.08, -1.68, 24.37], [-5.6, -3.49, 24.65], [-7.83, -1.9, 24.11], [-7.78, -0.17, 7.08], [-5.85, 2.58, 7.07], [-5.84, 2.21, 8.91], [-5.85, 0.44, 8.93], [-7.79, 2.58, 8.95], [-7.78, -0.01, 10.94], [-5.85, 2.56, 10.92], [-5.84, 2.23, 12.85], [-5.84, 0.44, 12.85], [-7.79, 2.54, 12.85], [-7.79, 0.02, 14.8], [-5.84, 2.54, 14.8], [-5.84, 2.23, 16.75], [-5.84, 0.44, 16.75], [-7.79, 2.54, 16.75], [-7.79, 0.02, 18.7], [-5.84, 2.54, 18.7], [-5.82, 2.21, 20.69], [-5.85, 0.43, 20.63], [-7.77, 2.51, 20.72], [-7.83, 0.09, 22.5], [-5.6, 2.49, 22.62], [-5.8, 2.29, 24.71], [-5.85, 0.21, 24.71], [-7.72, 2.23, 24.01], [-3.89, -4.31, 7.08], [-1.95, -1.55, 7.07], [-1.94, -1.92, 8.91], [-1.95, -3.69, 8.93], [-3.9, -1.55, 8.95], [-3.89, -4.15, 10.94], [-1.95, -1.57, 10.92], [-1.95, -1.9, 12.85], [-1.95, -3.69, 12.85], [-3.9, -1.59, 12.85], [-3.9, -4.12, 14.8], [-1.95, -1.59, 14.8], [-1.95, -1.9, 16.75], [-1.95, -3.69, 16.75], [-3.9, -1.59, 16.75], [-3.9, -4.12, 18.7], [-1.95, -1.59, 18.7], [-1.98, -1.91, 20.66], [-1.93, -3.7, 20.68], [-3.88, -1.63, 20.54], [-3.95, -4.08, 22.6], [-2.05, -1.6, 22.6], [-1.71, -2.16, 24.56], [-9.39, 0.15, 24.67], [-3.65, -1.62, 24.66], [-3.89, -0.17, 7.08], [-5.85, -5.68, 7.07], [-5.84, -6.05, 8.91], [-1.95, 0.44, 8.93], [-7.79, -5.69, 8.95], [-3.89, -0.01, 10.94], [-5.85, -5.71, 10.92], [-5.84, -6.04, 12.85], [-1.95, 0.44, 12.85], [-7.79, -5.72, 12.85], [-3.9, 0.02, 14.8], [-5.84, -5.72, 14.8], [-5.84, -6.04, 16.75], [-1.95, 0.44, 16.75], [-7.79, -5.72, 16.75], [-3.9, 0.02, 18.7], [-5.84, -5.72, 18.7], [-5.86, -6.02, 20.64], [-1.95, 0.47, 20.67], [-7.77, -5.71, 20.58], [-3.83, 0.05, 22.68], [-5.85, -5.61, 22.67], [-6.15, -5.44, 24.62], [-3.15, 1.14, 24.71], [-7.93, -4.77, 24.86], [-7.78, 3.96, 7.08], [-9.74, -1.55, 7.07], [-9.73, -1.92, 8.91], [-9.74, -3.69, 8.93], [-3.9, -5.69, 8.95], [-7.78, 4.12, 10.94], [-9.74, -1.57, 10.92], [-9.74, -1.9, 12.85], [-9.74, -3.69, 12.85], [-3.9, -5.72, 12.85], [-3.9, -8.25, 14.8], [-9.74, -1.59, 14.8], [-9.74, -1.9, 16.75], [-9.74, -3.69, 16.75], [-3.9, -5.72, 16.75], [-3.9, -8.25, 18.7], [-9.74, -1.59, 18.7], [-9.79, -1.9, 20.64], [-9.78, -3.69, 20.65], [-3.92, -5.69, 20.61], [-0.02, -0.06, 22.57], [-9.93, -1.69, 22.58], [-9.89, -1.96, 24.53], [-10.35, -3.88, 24.66], [-3.83, -5.56, 24.84], [-5.92, -5.44, 37.77], [-9.32, -2.28, 37.77], [-9.78, -4.64, 37.47], [-2.5, 0.51, 37.46], [-3.86, -6.54, 37.16], [-7.25, -3.4, 37.16], [-7.64, -5.74, 37.5], [-0.38, -0.68, 37.46], [-3.59, 1.08, 35.67], [-10.9, -4.07, 35.69], [-7.34, 1.82, 35.47], [-5.9, -5.45, 35.47], [-1.45, -0.06, 35.13], [-8.74, -5.21, 35.14], [-7.16, -3.46, 34.94], [-3.76, -6.56, 34.94], [-7.0, -4.85, 33.58], [-10.41, -1.75, 33.59], [-10.76, -4.13, 33.42], [-3.47, 1.03, 33.41], [-4.84, -6.0, 32.97], [-8.25, -2.9, 32.98], [-8.62, -5.26, 32.81], [-1.32, -0.09, 32.8], [-4.57, 1.61, 31.48], [-4.08, -7.69, 31.49], [-8.35, 2.32, 31.31], [-6.89, -4.89, 31.31], [-2.41, 0.47, 30.86], [-9.71, -4.69, 30.84], [-8.13, -2.95, 30.69], [-4.72, -6.05, 30.69], [-7.99, -4.32, 29.34], [-3.59, -5.35, 29.38], [-3.96, -7.72, 29.18], [-4.47, 1.54, 29.12], [-5.85, -5.46, 28.82], [-9.23, -2.34, 28.77], [-9.59, -4.74, 28.54], [-2.32, 0.42, 28.6], [-5.6, 2.14, 27.09], [-5.04, -7.2, 27.13], [-1.54, -1.26, 27.16], [-7.91, -4.43, 26.98], [-3.33, 0.95, 26.67], [-10.71, -4.15, 26.66], [-9.16, -2.32, 26.61], [-5.8, -5.54, 26.72], [-3.97, -1.31, 37.77], [-7.37, 1.85, 37.77], [-7.83, -0.51, 37.47], [-4.45, -3.62, 37.46], [-1.91, -2.41, 37.16], [-5.3, 0.73, 37.16], [-5.69, -1.61, 37.5], [-2.33, -4.81, 37.46], [-5.53, -3.05, 35.67], [-8.95, 0.06, 35.69], [-9.29, -2.32, 35.47], [-3.96, -1.32, 35.47], [-3.39, -4.19, 35.13], [-6.79, -1.08, 35.14], [-5.21, 0.67, 34.94], [-1.81, -2.43, 34.94], [-5.05, -0.72, 33.58], [-8.46, 2.38, 33.59], [-8.82, 0.01, 33.42], [-5.42, -3.11, 33.41], [-2.89, -1.86, 32.97], [-6.3, 1.24, 32.98], [-6.68, -1.13, 32.81], [-3.27, -4.23, 32.8], [-6.52, -2.52, 31.48], [-2.13, -3.56, 31.49], [-10.28, -1.8, 31.32], [-4.93, -0.78, 31.28], [-4.36, -3.68, 30.85], [-7.76, -0.55, 30.84], [-6.17, 1.18, 30.68], [-2.82, -1.89, 30.65], [-6.02, -0.2, 29.32], [-1.66, -1.23, 29.38], [-2.02, -3.6, 29.14], [-6.42, -2.56, 29.14], [-3.93, -1.35, 28.71], [-7.27, 1.77, 28.77], [-7.61, -0.62, 28.53], [-4.23, -3.71, 28.55], [-7.48, -1.97, 27.0], [-3.16, -3.02, 27.06], [-3.52, -5.43, 27.05], [-5.91, -0.14, 26.93], [-5.4, -3.24, 26.73], [-8.81, -0.04, 26.73], [-7.33, 1.83, 26.53], [-3.75, -1.5, 26.08]], "largest_force_eV_per_A": 0.057}, "notes_on_the_results": {"warnings": ["The joined cell has rearranged, moving an atom of O in PbTiO₃ by 1.4 Å, and another search could end elsewhere."]}, "run_times": ["structure search with the learned potential PET-MAD and D3 (221 atoms): 803 s on 16 vCPUs (AMD EPYC).", "r²SCAN+rVV10 potentials and edges of a bulk crystal in our DFT code (5 atoms): 4 s on 16 vCPUs (AMD EPYC).", "HSE06 band edges of a bulk crystal in our DFT code (5 atoms): 10 s on 16 vCPUs (AMD EPYC).", "r²SCAN+rVV10 relaxation of a slab in our DFT code, 5 runs (96 to 221 atoms): 91 to 1,327 s each on 16 vCPUs (AMD EPYC, Intel Xeon).", "r²SCAN+rVV10 single point of a slab in our DFT code, 2 runs (221 atoms): 360 to 395 s each on 60 vCPUs (Intel Xeon).", "r²SCAN+rVV10 single point of a slab in our DFT code, 3 runs (96 to 125 atoms): 99 to 187 s each on 16 vCPUs (AMD EPYC, Intel Xeon)."]}